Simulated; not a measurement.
{"material": "Pm-3m TiTc(110) on F-43m InP(110)", "family": "metals on semiconductors and insulators", "design": {"substrate": "InP", "film": "TiTc", "fit": 1}, "method": "One abrupt interface between two stoichiometric slabs in vacuum, at 0 K, with the film strained to the substrate. Indices are on the axes of each space group's standard setting. Each crystal was relaxed beforehand in r²SCAN+rVV10 in VASP. The learned potential PET-MAD ranked its faces and endings, and with D3 chose the arrangement, and but for magnetic metals and some other magnets set the film's thinning and inner displacements and each slab's far face, which DFT holds as they are. r²SCAN+rVV10 in our DFT code (PAW, 480 eV, dipole correction) relaxed up to 6 Å on each side of the interface, and the same atoms of each slab alone, for up to three pairs of endings. The values are those of the pair with the highest work of separation less the cost of its two cuts, which is the potential's less what the bare slabs gain in DFT. Band edges are those of the unstrained bulk crystals in HSE06, plus any spin–orbit shift from r²SCAN in VASP, lined up by the atoms' potentials in each slab's middle, and followed to the interface along any field there.", "check_against_measurements": {"summary": "The barriers were compared with published measurements on 249 pairs, whatever face was measured and with a pair's two barriers related by its measured gap, and were 0.45 eV off for electrons and 0.53 for holes (root mean square), with the largest misses on wide gaps. Their differences between two substrates under one metal beat predicting none, though for electrons only narrowly without the gaps of over 5 eV, but those between two metals on one substrate didn't: they were 0.44 eV off against 0.38, though 70% of those measured at 0.2 eV or more had the right sign. The works were compared with those of 62 pairs, mostly from liquid drops on ceramics or glass and then raised by 28% (the median by which the solid metals' calculated surface energies exceed their liquids' measured surface tensions), and were 0.76 J/m² too high on average, most of all on nitrides, SiC and diamond, and their differences were worse than predicting none (1.04 against 0.54 J/m²). The dipole is unchecked. Where two metals' barriers were calculated to differ by 0.65 eV or more, the measured difference was typically a third of that, so a ranking of metals is the calculation's, and may not hold in real contacts. The 25 electron barriers that were calculated at 0.6 eV or less, with 1.5 eV or more for holes, were 0.5 eV too low on average. About a fifth of the library was added after this comparison: most of its magnets, ordered alloys and semimetals, every crystal of over 24 atoms, and those with Pr, Nd or a noble gas. Eleven electron barriers with those metals, seven of them Cr's, were then 0.77 eV off, or 0.43 without Cr on BN, which was 2.2 eV too low. Three more were stopped unfinished.", "properties": {"electron barrier": {"bar": "missed, with an error in a change of substrate of 0.63 eV, against a bar of 0.40 and 1.31 for predicting no change", "least_change_taken_as_resolved": "0.65 eV"}, "hole barrier": {"bar": "missed, with an error in a change of substrate of 0.80 eV, against a bar of 0.40 and 1.71 for predicting no change", "least_change_taken_as_resolved": "0.8 eV"}}, "failed": {"a barrier's change between two metals on one substrate": "an error of 0.44 eV, against a bar of 0.40 and 0.38 for predicting no change", "work of separation": "an error in a change of 1.04 J/m², against a bar of 0.45 and 0.54 for predicting no change"}}, "known_limit": "Against measurements of liquid metals on crystals with a gap, this method's works of separation did worse than predicting no change. They are those of ideal, clean faces, and can be many times the measured ones, above all on diamond, SiC and nitrides. Our DFT code often warns that a k-mesh, which is shifted off Γ, lacks the crystal's symmetry. For 107 bulk crystals with that warning, the HSE06 gaps were within 0.1 eV of VASP's. Its effect on the slabs is untested.", "warnings": ["Nothing tests how far the two crystals would react in time, or whether this interface could be grown. Other faces, endings or oxygen contents can give very different values."], "caution": "Some of these results are doubtful; see the notes after them.", "substrate": {"formula": "InP", "space_group": "F-43m", "lattice_lengths_A": [5.886, 5.886, 5.886], "face": "(110)", "cells_in_the_ending": 1, "outer_planes_before_relaxing": "InP, InP at 2.1 Å", "on_the_relaxed_bare_face": "each element's outermost atom lies at a depth of 0.0 Å for P and 0.7 Å for In", "hse06_gap_eV": 1.38, "r2scan_rvv10_gap_without_spin_orbit_coupling_eV": 1.06, "spin_orbit_coupling_included": true, "bare_ionisation_energy_eV": 5.61, "bare_electron_affinity_eV": 4.23}, "film": {"formula": "TiTc", "space_group": "Pm-3m", "lattice_lengths_A": [3.088, 3.088, 3.088], "face": "(110)", "cells_in_the_ending": 1, "outer_planes_before_relaxing": "TiTc, TiTc at 2.2 Å", "on_the_relaxed_bare_face": "each element's outermost atom lies at a depth of 0.0 Å for Tc and 0.1 Å for Ti", "note": "The lattice lengths are the unstrained crystal's, and the bare levels the strained film's.", "bare_work_function_eV": 4.77}, "fit": "2 cells of TiTc(110) on 1 of InP(110), with [1-10] along [1-10], in 24.5 Å² and 46 atoms; the film is strained by −4.7% and −4.7% in the plane and +5.1% along its normal", "values": {"electron_barrier_eV": -0.03, "hole_barrier_eV": 1.41, "work_of_separation_J_per_m2": 2.83, "shortest_distance_across_A": 2.37, "interface_dipole_eV": 0.56}, "standard_errors": {"electron_barrier_eV": 0.2, "hole_barrier_eV": 0.2, "interface_dipole_eV": 0.2}, "definitions": {"electron_barrier_eV": "The substrate's conduction edge less the Fermi level.", "hole_barrier_eV": "The Fermi level less the substrate's valence edge.", "work_of_separation_J_per_m2": "The energy to part the interface into two relaxed slabs, with the film still strained.", "shortest_distance_across_A": "The shortest distance between an atom of the substrate and one of the film.", "interface_dipole_eV": "How far joining raises the film's levels against the substrate's, from where a common vacuum level puts them.", "standard_errors": "Rough allowances for tied endings, a field in a slab, charge in r²SCAN's bands or a semimetal's gap on the k-mesh. They aren't statistical, and leave out the method's own error."}, "search": ["the learned potential PET-MAD, with D3's dispersion, relaxed 32 placings, and has a work of separation of 3.07 J/m² for this one", "InP ends, before relaxing and in one cell of its face, in InP, InP at 2.1 Å", "TiTc ends, before relaxing and in one cell of its face, in TiTc, TiTc at 2.2 Å"], "other_endings": [], "bonding": "shortest distance across 2.37 Å (Tc–P, the film's atom first); contacts within 1.17 times their covalent radii and 0.7 Å of both atoms' shortest: Tc–P 8.2 per nm² at 2.37 Å, Ti–P 8.2 per nm² at 2.59–2.81 Å, Tc–In 8.2 per nm² at 2.67–2.77 Å, Ti–In 4.1 per nm² at 2.88 Å", "structure": {"cell_A": [[4.162, 0.0, 0.0], [0.0, 5.886, 0.0], [0.0, 0.0, 48.0]], "symbols": "In P In P In P In P In P In P In P In P In P In P In P Ti Tc Ti Tc Ti Tc Ti Tc Ti Tc Ti Tc Ti Tc Ti Tc Ti Tc Ti Tc Ti Tc Ti Tc", "substrate_atoms": 22, "positions_from_the_learned_potential_A": [[4.16, 5.47, 7.33], [2.08, 4.23, 6.67], [2.08, 2.93, 8.89], [0.0, 1.47, 8.99], [0.0, 5.87, 11.08], [2.08, 4.38, 11.02], [2.08, 2.94, 13.13], [0.0, 1.47, 13.13], [0.0, 0.0, 15.21], [2.08, 4.41, 15.21], [2.08, 2.94, 17.29], [0.0, 1.47, 17.29], [0.0, 0.0, 19.37], [2.08, 4.41, 19.37], [2.08, 2.94, 21.45], [0.0, 1.47, 21.45], [0.01, 5.87, 23.49], [2.1, 4.42, 23.56], [2.05, 3.03, 25.68], [4.14, 1.5, 25.5], [0.75, 0.59, 27.68], [1.29, 3.62, 28.14], [1.2, 3.61, 41.3], [3.28, 5.09, 41.33], [3.28, 3.62, 39.06], [1.2, 5.09, 39.1], [1.2, 3.62, 36.81], [3.28, 5.09, 36.82], [3.28, 3.62, 34.52], [1.19, 5.09, 34.53], [1.2, 3.62, 32.2], [3.27, 5.08, 32.22], [3.3, 3.63, 29.83], [1.2, 5.13, 29.92], [1.2, 0.67, 41.3], [3.28, 2.14, 41.33], [3.28, 0.68, 39.06], [1.2, 2.15, 39.1], [1.2, 0.68, 36.81], [3.28, 2.15, 36.82], [3.28, 0.68, 34.55], [1.19, 2.15, 34.53], [1.19, 0.68, 32.33], [3.27, 2.16, 32.23], [3.24, 0.69, 30.13], [1.19, 2.14, 29.94]], "relaxed_positions_A": [[4.16, 5.47, 7.33], [2.08, 4.23, 6.67], [2.08, 2.93, 8.89], [0.0, 1.47, 8.99], [0.0, 5.87, 11.08], [2.08, 4.38, 11.02], [2.08, 2.94, 13.13], [0.0, 1.47, 13.13], [0.0, 0.0, 15.21], [2.08, 4.41, 15.21], [2.08, 2.94, 17.29], [0.0, 1.47, 17.29], [0.0, 0.0, 19.37], [2.08, 4.41, 19.37], [2.08, 2.94, 21.45], [0.0, 1.47, 21.45], [0.0, 5.86, 23.5], [2.08, 4.41, 23.55], [2.02, 3.01, 25.67], [4.11, 1.49, 25.52], [0.58, 0.59, 27.75], [1.39, 3.64, 28.1], [1.21, 3.63, 41.36], [3.28, 5.1, 41.39], [3.29, 3.63, 39.12], [1.21, 5.1, 39.16], [1.21, 3.63, 36.87], [3.29, 5.1, 36.88], [3.29, 3.63, 34.57], [1.21, 5.1, 34.58], [1.2, 3.63, 32.24], [3.29, 5.09, 32.26], [3.33, 3.64, 29.82], [1.22, 5.12, 29.95], [1.21, 0.68, 41.36], [3.28, 2.16, 41.39], [3.29, 0.69, 39.12], [1.21, 2.16, 39.16], [1.21, 0.69, 36.87], [3.29, 2.16, 36.88], [3.29, 0.69, 34.6], [1.21, 2.17, 34.58], [1.2, 0.69, 32.36], [3.28, 2.18, 32.27], [3.24, 0.7, 30.2], [1.21, 2.16, 29.94]], "largest_force_eV_per_A": 0.043}, "notes_on_the_results": {"warnings": ["The Fermi level has reached r²SCAN's own conduction band, whose carriers hold it back, so the barriers are less sure. The edges are read just behind the relaxed atoms.", "A negative barrier's size isn't reliable, since the edges were corrected after the charge had settled, and the k-mesh misses the band's extremum. It means that there is little or no barrier, and that the other is about the gap."]}, "run_times": ["structure search with the learned potential PET-MAD and D3 (46 atoms): 95 s on 16 vCPUs (AMD EPYC).", "r²SCAN+rVV10 potentials and edges of a bulk crystal in our DFT code (2 atoms): 13 s on 16 vCPUs (Intel Xeon).", "HSE06 band edges of a bulk crystal in our DFT code (2 atoms): 19 s on 16 vCPUs (Intel Xeon).", "r²SCAN+rVV10 relaxation of a slab in our DFT code, 3 runs (22 to 46 atoms): 22 to 136 s each on 16 vCPUs (AMD EPYC).", "r²SCAN+rVV10 single point of a slab in our DFT code, 3 runs (22 to 46 atoms): 19 to 100 s each on 16 vCPUs (AMD EPYC)."]}